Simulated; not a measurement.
{"formula": "Ca8AuP5", "space_group": "I-4", "property": "band gap", "method": {"name": "HSE06, without phonons or spin–orbit coupling, but for the values that name the coupling", "program": "dft", "known_error": "In our tests on 150 semiconductors to which it gave 1 to 4 eV, HSE06 missed the measured gap by 0.3 eV on average, and was up to about 1 eV too narrow in ionic ones."}, "notes": ["HSE06's band edges were sought on its k-mesh, at points where the ground state's bands lie at or near their edges, and where its own levels pointed to a narrower gap. So a place that symmetry doesn't fix is usually taken from those bands, and is only rough.", "The change that spin–orbit coupling makes to the gap is from HSE06 made self-consistent with it.", "In our tests on 16 gaps under 4 eV, HSE06 with the coupling was 0.2 eV narrower than measured on average, and it can be 1 eV narrower in an ionic crystal.", "Coordinates of k are in the reciprocal axes of the conventional cell."], "values": {"band_gap_eV": 1.69, "gap_type": "indirect", "valence_top_at": "near k = (0.08, 0.25, 0)", "conduction_bottom_at": "near k = (0.54, 0.04, 0.28)", "least_direct_gap_eV": 1.86, "least_direct_gap_at": "near k = (0.5, 0, 0.22)", "band_gap_with_spin_orbit_eV": 1.42, "least_direct_gap_with_spin_orbit_eV": 1.61}, "structure": {"cell": {"a": 8.809, "c": 8.7}, "sites": [["Ca", "8g", 0.0695, 0.1911, 0.3175], ["Ca", "8g", 0.0741, 0.3339, 0.9432], ["Au", "2a", 0, 0, 0], ["P", "2c", 0, 0.5, 0.25], ["P", "8g", 0.1355, 0.2524, 0.6304]], "relaxed_in": "r²SCAN", "starting_structure": "a guess, made by putting other elements into another crystal's structure, and relaxing or resizing it with learned potentials"}, "ground_state": {"method": "r²SCAN", "program": "dft", "energy_above_hull_meV_per_atom": 0, "band_gap_eV": 1.36, "band_gap_with_spin_orbit_eV": 1.08, "magnetic_order": "none"}, "run_times": {"this_property": ["HSE06 single point with band energies, 2 runs (14 atoms): 24 s (16 k-points, bands at 5 k-points) and 31 s (45 k-points, bands at 7 k-points) on 16 vCPUs (AMD EPYC).", "HSE06+SOC single point with band energies (14 atoms, 16 k-points, bands at 5 k-points): 2.4 min on 16 vCPUs (AMD EPYC).", "Together these used 52 vCPU-minutes."]}}